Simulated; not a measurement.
{"reaction": "RhCl(PF3) + HF → RhHClF(PF3)", "what": "Oxidative addition in the gas: the metal inserts into the F–H bond of HF.", "about": "One reaction of two uncharged molecules in the gas. The first is a precursor for atomic layer or chemical vapour deposition, a fragment of one or the product of its earlier exchanges, and the other a co-reactant, etchant, by-product or radical that it may meet. Such reactions run where doses overlap, and are only analogues of those on a surface. The reaction was listed by rule, so the same pair may react faster in another way, and its molecules may never have been made. Each is taken as a monomer, though some, such as BH3 and many of Al's, dimerise. Formulas show which atoms are joined, and no multiple bonds.", "method": {"program": "PySCF 2.15.1, in Gaussian basis sets with density fitting. Elements beyond Kr have scalar-relativistic core potentials, and lighter ones no relativity.", "search": "The learned potential OrbMol-v2 searched each molecule's shapes, conformers and spins. It sought the path from random guesses with the bonds half made, and by drawing the free molecules together, and followed each saddle down on both sides. Isomers of one complex are taken to interconvert freely.", "structures": "The lowest few forms of each molecule and the lowest path's saddles were relaxed in ωB97X-D3(BJ), in def2-TZVP with def2-SVP on C and H. So were that path's intermediates, and the reactants' complex and the deepest one where the potential binds them by over 34 kJ/mol, in one whole spin. That functional also gave the harmonic vibrations (by finite differences), the dipoles, the Mayer bond orders and the Hirshfeld charges, whose free atoms are spherical, spin-restricted Hartree–Fock ones.", "energies": "Single points on those structures in def2-TZVPD, with no counterpoise correction. ωB97M-V is the main method, and each molecule has the spin that is lowest in it. Open shells are unrestricted, and so is a singlet saddle, pair's complex or molecule with a partly filled d shell, where ωB97X-D3(BJ) finds that lower. Those states were tested for stability only in that functional, from which the others start. The d⁰ molecules of Cr, Ru and Os were tested too, unless a doubt says otherwise, but are taken as open shells only where all four functionals prefer that by 8 kJ/mol or more, since exact exchange favours it. Other singlet molecules are restricted and untested. r²SCAN has no exact exchange, and usually puts barriers too low. Spin–orbit coupling is left out, but for the levels of free O, OH and halogen atoms, which are from separate first-order PBE0 runs in our DFT code.", "CCSD(T)": "On restricted Hartree–Fock orbitals with a frozen core, in def2-TZVPP, plus MP2's change on going to def2-QZVPP. It isn't extrapolated to a complete basis. Transition metals' outer s and p shells, and the d shells of Ga to Br and In to I, are correlated in these valence bases with no counterpoise correction, which overbinds their saddles and complexes (by up to 26 kJ/mol, or 39%, in a few tests in MP2).", "thermal_terms": "Ideal gases at 1 bar, of rigid rotors with unscaled harmonic vibrations, each in one conformer. The entropy of modes under about 100 cm⁻¹ is damped by Grimme's formula. All the methods share these terms.", "rates": "Transition-state theory from the free reactants over each saddle, with Eckart's tunnelling. That is in series with their meeting, as hard spheres 5 Å across, and with the products' parting, by detailed balance with such a meeting (or for a single product, with its falling apart at kT/h). They're forward rates, in the limit of high pressure, with any complex in a steady state. An error of 10 kJ/mol changes one eightfold at 300 °C. The shared entropies' error can be tenfold too, and isn't in the spread."}, "known_errors": ["Against measurements on small molecules, ωB97M-V missed three of our five marks. Its reaction enthalpies are off by 7 kJ/mol on average (8%) in 27 cases with no transition metal, which passed, and by 20 (24%) in 14 with one, which missed. Its 16 rates of abstraction are off threefold on average, which passed. Its 12 other rates are off twentyfold, and their changes between like cases by 106%, which missed. The worst are its only two of transition metals: Ti(NMe2)4 with NH3 is ten million times too slow, for no known reason, and Fe(CO)4 with H2, which changes spin, 20,000 times too fast. Its 20 activation energies are off by 7 kJ/mol (42%), which missed. In that order CCSD(T), which lacks that Ti case, is off by 6%, 16%, elevenfold, eightfold and 21%. Four more cases have no calculated rate. Nearly all the rates are of silanes and germanes, and none is of Mo, W, Ru, Rh or Ir, nor of an exchange between centres, a silylation, an addition to an oxo or a transfer of O.", "In 47 random cases with a rate, most of them small, a separate search from other random starts gave one over ten times higher in 1 (2%), by 300,000 times, and over ten times lower in 2.", "DFT refines only the potential's lowest saddle for a stage, unless that fails. "], "molecules": {"RhCl(PF3)": {"spin": "triplet", "other_spins_over_it_kJ_mol": {"singlet, as one determinant that mixes spins (⟨S²⟩ is 0.83 in ωB97M-V), so the pure spin's gap can be twice this": {"ωB97M-V": 23.7, "PW6B95-D3(BJ)": 21.1, "PBE0-D3(BJ)": 24.2, "r²SCAN-D4": 28.0}}, "charges_e": ["Rh +0.35"], "dipole_D": 4.16, "symmetry_number": 3}, "HF": {"spin": "singlet", "reacting_bonds": ["F–H 0.93 Å, order 0.97"], "charges_e": ["F -0.22"], "dipole_D": 1.9, "symmetry_number": 1}, "RhHClF(PF3)": {"spin": "singlet", "reacting_bonds": ["Rh–F 1.92 Å, order 0.70", "Rh–H 1.50 Å, order 0.92"], "charges_e": ["Rh +0.42"], "dipole_D": 1.76, "symmetry_number": 1}}, "the_parted_bond_in_the_product": "F–H 2.53 Å, order 0.00", "reaction_enthalpy_at_298_K_kJ_mol": {"ωB97M-V": -31.6, "PW6B95-D3(BJ)": -33.7, "PBE0-D3(BJ)": -34.2, "r²SCAN-D4": -83.3, "CCSD(T)": -49.9, "range": "51.7 kJ/mol, 111% of their mean size", "signs": "agree"}, "of_which_zero_point_kJ_mol": 4.8, "reaction_entropy_at_298_K_J_mol_K": -142.5, "ωB97M-V_reaction_free_energy_at_1_bar_kJ_mol": {"100 °C": 21.7, "200 °C": 36.0, "300 °C": 50.2, "400 °C": 64.4}, "paths": [{"whole_spin": "singlet", "tries": 192, "path": "The lowest found. A lower one may exist.", "stages": [{"saddle_between": "the reactants' complex and the product, by descents in DFT", "imaginary_mode_cm-1": "1088i", "enthalpy_over_the_free_reactants_at_298_K_kJ_mol": {"ωB97M-V": 33.9, "PW6B95-D3(BJ)": 27.6, "PBE0-D3(BJ)": 26.4, "r²SCAN-D4": -19.6, "CCSD(T)": 10.3, "range": "53.5 kJ/mol, 227% of their mean size", "signs": "differ"}, "of_which_zero_point_kJ_mol": -0.8, "entropy_at_298_K_J_mol_K": -144.5, "parting": ["F–H 1.35 Å, order 0.31"], "forming": ["Rh–F 2.04 Å, order 0.45", "Rh–H 1.56 Å, order 0.65"], "charge_on_the_first_reactants_atoms_e": 0.19, "structure_Å": "Rh 0.00 0.00 0.00; Cl 0.37 -0.73 -2.08; F -2.84 -0.08 -1.26; P -1.75 0.86 -0.70; F -1.66 1.89 -1.84; F -2.59 1.67 0.32; F -0.01 0.72 1.91; H 0.27 1.35 0.75"}]}, {"whole_spin": "triplet", "tries": 192, "path": "The lowest found. A lower one may exist.", "stages": [{"saddle_between": "the reactants' complex and the product, by descents in DFT", "imaginary_mode_cm-1": "990i", "enthalpy_over_the_free_reactants_at_298_K_kJ_mol": {"ωB97M-V": 138.9, "PW6B95-D3(BJ)": 132.1, "PBE0-D3(BJ)": 127.8, "r²SCAN-D4": 82.5, "CCSD(T)": 132.9, "range": "56.4 kJ/mol, 46% of their mean size", "signs": "agree"}, "of_which_zero_point_kJ_mol": -5.6, "entropy_at_298_K_J_mol_K": -109.1, "parting": ["F–H 1.49 Å, order 0.21"], "forming": ["Rh–F 2.04 Å, order 0.52", "Rh–H 1.53 Å, order 0.71"], "charge_on_the_first_reactants_atoms_e": 0.22, "spin_on_them": 1.88, "structure_Å": "Rh 0.00 0.00 0.00; Cl 0.49 2.21 -0.03; F -2.73 -1.36 -1.26; P -1.98 -0.02 -1.02; F -3.14 0.82 -0.43; F -1.97 0.53 -2.46; F 1.18 -1.60 -0.47; H 0.48 -0.60 -1.33"}], "lowest_complexes_found": [{"what": "the reactants' complex", "enthalpy_over_the_free_reactants_at_298_K_kJ_mol": {"ωB97M-V": -47.2, "PW6B95-D3(BJ)": -43.4, "PBE0-D3(BJ)": -43.4, "r²SCAN-D4": -49.8, "range": "6.4 kJ/mol, 14% of their mean size", "signs": "agree"}, "entropy_at_298_K_J_mol_K": -114.6, "parting": ["F–H 0.96 Å, order 0.85"], "forming": ["Rh–F 2.57 Å, order 0.15", "Rh–H 2.52 Å, order 0.00"], "other_bonds_between_the_two": ["Cl–H 2.07 Å, order 0.14"], "charge_on_the_first_reactants_atoms_e": 0.04, "spin_on_them": 1.96}]}], "rates": {"whole_spin": "singlet", "°C": [100, 200, 300, 400], "log10_rate_constant_cm3_per_molecule_and_s": {"ωB97M-V": [-18.3, -17.3, -16.6, -16.0], "PW6B95-D3(BJ)": [-17.5, -16.6, -16.0, -15.5], "PBE0-D3(BJ)": [-17.3, -16.5, -15.9, -15.4], "r²SCAN-D4": [-11.2, -11.6, -11.8, -12.0], "CCSD(T)": [-15.1, -14.7, -14.4, -14.2], "range": [7.1, 5.7, 4.8, 4.0]}, "ωB97M-V_log10_chance_per_collision": [-9.1, -8.1, -7.4, -6.9], "ωB97M-V_limited_at_300_°C_by": "a saddle", "ωB97M-V_tunnelling_factor_at_the_highest_saddle": [2.3, 1.6, 1.4, 1.3]}, "doubts": ["A single product has to lose its energy in collisions, so at a reactor's low pressure the rate can be far lower, or the product may fall apart in another way.", "Some of these results are doubtful; see the notes after them."], "notes_on_the_results": {"doubts": ["The rate is the singlet path's, which the reactants in their lowest spins can reach only by a change of spin. That crossing wasn't calculated, and can make it far slower.", "The triplet path, which the reactants enter with no crossing, gives a log10 rate constant of -24.5 at 300 °C in ωB97M-V, which is what would remain if they never crossed on the way in."]}, "run_times": ["search over shapes, conformers and spins, with the learned potential OrbMol-v2, 3 runs (2 to 8 atoms): 12 to 28 s each on 4 vCPUs (AMD EPYC, Intel Xeon).", "ωB97X-D3(BJ) relaxations and vibrations, and single points in four functionals, in PySCF, 2 runs (6 to 8 atoms): 1,642 to 4,390 s each on 16 vCPUs (AMD EPYC).", "ωB97X-D3(BJ) relaxations and vibrations, and single points in four functionals, in PySCF (2 atoms): 10 s on 4 vCPUs (AMD EPYC).", "search for a reaction's path, with the learned potential OrbMol-v2, 4 runs (8 atoms): 120 to 294 s each on 16 vCPUs (AMD EPYC, Intel Xeon).", "ωB97X-D3(BJ) saddle search and vibrations, and single points in four functionals, in PySCF, 2 runs (8 atoms): 1,781 to 2,255 s each on 8 vCPUs (AMD EPYC).", "CCSD(T) in a triple-zeta basis, and MP2 in that and a quadruple-zeta one, in PySCF, 3 runs (6 to 8 atoms): 1,228 to 2,657 s each on 16 vCPUs (AMD EPYC).", "ωB97X-D3(BJ) relaxation of a complex, its vibrations, and single points in four functionals, in PySCF (8 atoms): 1,148 s on 8 vCPUs (AMD EPYC).", "CCSD(T) in a triple-zeta basis, and MP2 in that and a quadruple-zeta one, in PySCF (8 atoms): 14,311 s on 32 vCPUs (Intel Xeon).", "CCSD(T) in a triple-zeta basis, and MP2 in that and a quadruple-zeta one, in PySCF (2 atoms): 4 s on 4 vCPUs (AMD EPYC)."]}